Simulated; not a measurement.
{"formula": "SrCaAg", "space_group": "Pnma", "property": "plasma frequency and Fermi velocity", "method": {"name": "r²SCAN", "program": "The DFT code and BoltzTraP2 26.3.1", "known_error": "In our tests on 28 metals, its plasma frequencies missed the measured ones by 13% in the median and were mostly too high, most of all in the magnets Fe and FeSn, at 1.7 and 2.6 times the measured."}, "notes": ["BoltzTraP2 interpolated the bands from 600 irreducible k-points. The sums over the Fermi surface are at 300 K, without spin–orbit coupling. The plasma frequency is Drude's, unscreened. All electrons are taken to have one mean free path λ, which isn't calculated. Correlations that make electrons heavier are left out."], "values": {"plasma_frequency_eV": 2.98, "rms_fermi_velocity_1e5_m_per_s": 4.05, "resistivity_times_mean_free_path_1e-16_ohm_m2": 23.8, "lowest_plasma_frequency_eV": 2.6, "highest_plasma_frequency_eV": 3.35, "resistivity_times_mean_free_path_along_best_axis_1e-16_ohm_m2": 20.3, "resistivity_times_mean_free_path_along_worst_axis_1e-16_ohm_m2": 27.2}, "structure": {"cell": {"a": 8.467, "b": 4.805, "c": 10.013}, "sites": [["Sr", "4c", 0.0258, 0.25, 0.1727], ["Ca", "4c", 0.1438, 0.25, 0.5639], ["Ag", "4c", 0.2693, 0.25, 0.8727]], "relaxed_in": "r²SCAN", "starting_structure": "a guess, made by putting other elements into another crystal's structure, and relaxing or resizing it with learned potentials"}, "ground_state": {"method": "r²SCAN", "program": "dft", "energy_above_hull_meV_per_atom": 8, "magnetic_order": "none"}, "notes_on_the_results": {"notes": ["The plasma frequency is 3.35 eV along b, 2.96 along c and 2.60 along a, with a root mean square of 2.98. On their own k-mesh, these sums have 0.70 states per eV and atom at the Fermi level.", "The resistivity times λ is 20.3 × 10⁻¹⁶ Ω m² along b, 25.0 along c and 27.2 along a, with a harmonic mean of 23.8."]}, "run_times": {"this_property": ["r²SCAN single point with band energies, 7 runs (12 atoms, 108 k-points): from 10 s (bands at 40 k-points) to 53 s (bands at 320 k-points) on 16 vCPUs, summing to 3.2 min.", "BoltzTraP2, band interpolation and Boltzmann transport, 4 runs (12 atoms, 9 bands): from 3 s (40 irreducible k-points) to 5 s (600 irreducible k-points) on 4 vCPUs (Intel Xeon), summing to 14 s.", "Together these used 52 vCPU-minutes."]}}